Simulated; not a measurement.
{"material": "Im-3m Mo(111) on P-3c1 Mg₄Ta₂O₉(0001)", "family": "metals on semiconductors and insulators", "design": {"substrate": "Mg4Ta2O9", "film": "Mo", "fit": 1}, "method": "One abrupt interface between two stoichiometric slabs in vacuum, at 0 K, with the film strained to the substrate. Indices are on the axes of each space group's standard setting. Each crystal was relaxed beforehand in r²SCAN+rVV10 in VASP. The learned potential PET-MAD ranked its faces and endings, and with D3 chose the arrangement, and but for magnetic metals and some other magnets set the film's thinning and inner displacements and each slab's far face, which DFT holds as they are. r²SCAN+rVV10 in our DFT code (PAW, 480 eV, dipole correction) relaxed up to 6 Å on each side of the interface, and the same atoms of each slab alone, for up to three pairs of endings. The values are those of the pair with the highest work of separation less the cost of its two cuts, which is the potential's less what the bare slabs gain in DFT. Band edges are those of the unstrained bulk crystals in HSE06, plus any spin–orbit shift from r²SCAN in VASP, lined up by the atoms' potentials in each slab's middle, and followed to the interface along any field there.", "check_against_measurements": {"summary": "The barriers were compared with published measurements on 249 pairs, whatever face was measured and with a pair's two barriers related by its measured gap, and were 0.45 eV off for electrons and 0.53 for holes (root mean square), with the largest misses on wide gaps. Their differences between two substrates under one metal beat predicting none, though for electrons only narrowly without the gaps of over 5 eV, but those between two metals on one substrate didn't: they were 0.44 eV off against 0.38, though 70% of those measured at 0.2 eV or more had the right sign. The works were compared with those of 62 pairs, mostly from liquid drops on ceramics or glass and then raised by 28% (the median by which the solid metals' calculated surface energies exceed their liquids' measured surface tensions), and were 0.76 J/m² too high on average, most of all on nitrides, SiC and diamond, and their differences were worse than predicting none (1.04 against 0.54 J/m²). The dipole is unchecked. Where two metals' barriers were calculated to differ by 0.65 eV or more, the measured difference was typically a third of that, so a ranking of metals is the calculation's, and may not hold in real contacts. The 25 electron barriers that were calculated at 0.6 eV or less, with 1.5 eV or more for holes, were 0.5 eV too low on average. About a fifth of the library was added after this comparison: most of its magnets, ordered alloys and semimetals, every crystal of over 24 atoms, and those with Pr, Nd or a noble gas. Eleven electron barriers with those metals, seven of them Cr's, were then 0.77 eV off, or 0.43 without Cr on BN, which was 2.2 eV too low. Three more were stopped unfinished.", "properties": {"electron barrier": {"bar": "missed, with an error in a change of substrate of 0.63 eV, against a bar of 0.40 and 1.31 for predicting no change", "least_change_taken_as_resolved": "0.65 eV"}, "hole barrier": {"bar": "missed, with an error in a change of substrate of 0.80 eV, against a bar of 0.40 and 1.71 for predicting no change", "least_change_taken_as_resolved": "0.8 eV"}}, "failed": {"a barrier's change between two metals on one substrate": "an error of 0.44 eV, against a bar of 0.40 and 0.38 for predicting no change", "work of separation": "an error in a change of 1.04 J/m², against a bar of 0.45 and 0.54 for predicting no change"}}, "known_limit": "Against measurements of liquid metals on crystals with a gap, this method's works of separation did worse than predicting no change. They are those of ideal, clean faces, and can be many times the measured ones, above all on diamond, SiC and nitrides.", "warnings": ["Only those faces of Mg₄Ta₂O₉ that have small cells were tried, so it may have one of lower energy.", "Nothing tests how far the two crystals would react in time, or whether this interface could be grown. Other faces, endings or oxygen contents can give very different values."], "caution": "Some of these results are doubtful; see the notes after them.", "substrate": {"formula": "Mg4Ta2O9", "space_group": "P-3c1", "lattice_lengths_A": [5.135, 5.135, 13.96], "face": "(0001)", "cells_in_the_ending": 1, "outer_planes_before_relaxing": "Mg, O₃ at 1.0 Å, Ta at 1.8 Å, Mg at 2.4 Å", "on_the_relaxed_bare_face": "each element's outermost atom lies at a depth of 0.0 Å for Mg, 0.3 Å for O and 1.2 Å for Ta", "hse06_gap_eV": 5.89, "r2scan_rvv10_gap_without_spin_orbit_coupling_eV": 4.82, "spin_orbit_coupling_included": true, "bare_ionisation_energy_eV": 6.44, "bare_electron_affinity_eV": 0.55}, "film": {"formula": "Mo", "space_group": "Im-3m", "lattice_lengths_A": [3.149, 3.149, 3.149], "face": "(111)", "cells_in_the_ending": 1, "outer_planes_before_relaxing": "Mo, Mo at 0.9 Å, Mo at 1.8 Å, Mo at 2.7 Å", "note": "The lattice lengths are the unstrained crystal's, and the bare levels the strained film's.", "bare_work_function_eV": 3.99}, "fit": "4 cells of Mo(111) on 3 of Mg₄Ta₂O₉(0001), with [01-1] along [1-100], in 68.5 Å² and 187 atoms; the film is strained by −0.1% and −0.1% in the plane and +0.2% along its normal", "values": {"electron_barrier_eV": 1.54, "hole_barrier_eV": 4.35, "work_of_separation_J_per_m2": 1.41, "shortest_distance_across_A": 2.16, "interface_dipole_eV": 1.9}, "standard_errors": {}, "definitions": {"electron_barrier_eV": "The substrate's conduction edge less the Fermi level.", "hole_barrier_eV": "The Fermi level less the substrate's valence edge.", "work_of_separation_J_per_m2": "The energy to part the interface into two relaxed slabs, with the film still strained.", "shortest_distance_across_A": "The shortest distance between an atom of the substrate and one of the film.", "interface_dipole_eV": "How far joining raises the film's levels against the substrate's, from where a common vacuum level puts them."}, "search": ["the learned potential PET-MAD, with D3's dispersion, relaxed 32 placings, and has a work of separation of 1.43 J/m² for this one", "Mg₄Ta₂O₉ ends, before relaxing and in one cell of its face, in Mg, O₃ at 1.0 Å, Ta at 1.8 Å, Mg at 2.4 Å"], "other_endings": [], "bonding": "shortest distance across 2.16 Å (Mo–O, the film's atom first); contacts within 1.17 times their covalent radii and 0.7 Å of both atoms' shortest: Mo–O 5.8 per nm² at 2.16–2.29 Å, Mo–Mg 16.1 per nm² at 2.75–3.44 Å", "structure": {"cell_A": [[0.0, 8.895, 0.0], [-7.703, -4.447, 0.0], [0.0, 0.0, 44.8]], "symbols": "Mg O O O Ta Mg O O O Mg Ta O O O Mg Mg O O O Ta Mg O O O Mg Ta O O O Mg Mg O O O Ta Mg O O O Mg Ta O O O Mg Mg O O O Ta Mg O O O Mg Ta O O O Mg Mg O O O Ta Mg O O O Mg Ta O O O Mg Mg O O O Ta Mg O O O Mg Ta O O O Mg Mg O O O Ta Mg O O O Mg Ta O O O Mg Mg O O O Ta Mg O O O Mg Ta O O O Mg Mg O O O Ta Mg O O O Mg Ta O O O Mg Mo Mo Mo Mo Mo Mo Mo Mo Mo Mo Mo Mo Mo Mo Mo Mo Mo Mo Mo Mo Mo Mo Mo Mo Mo Mo Mo Mo Mo Mo Mo Mo Mo Mo Mo Mo Mo Mo Mo Mo Mo Mo Mo Mo Mo Mo Mo Mo Mo Mo Mo Mo", "substrate_atoms": 135, "positions_from_the_learned_potential_A": [[-5.14, 2.96, 6.56], [-0.95, 1.39, 6.94], [-3.46, 0.12, 6.94], [-3.3, 2.93, 6.94], [-5.14, -0.0, 7.77], [-2.57, 1.48, 8.3], [-6.95, 3.15, 9.26], [-4.39, 1.3, 9.26], [-1.5, -0.0, 9.26], [-5.14, 2.96, 10.13], [-5.13, -0.0, 10.75], [-3.54, 3.02, 11.57], [-5.99, 4.32, 11.57], [-5.88, 1.55, 11.57], [-2.57, 1.48, 12.53], [-5.14, 2.96, 12.98], [-4.17, 1.42, 13.93], [-1.72, 0.13, 13.93], [-1.82, 2.9, 13.93], [-5.14, 0.0, 14.74], [-2.57, 1.48, 15.41], [-5.88, 1.29, 16.24], [-3.31, 3.16, 16.24], [-3.65, -0.0, 16.24], [-5.14, 2.96, 17.08], [-5.14, 0.0, 17.74], [-6.73, 3.02, 18.55], [-4.28, 4.32, 18.55], [-4.39, 1.55, 18.55], [-2.57, 1.48, 19.51], [-5.14, 2.96, 19.96], [-0.97, 1.42, 20.91], [-3.42, 0.13, 20.91], [-3.32, 2.9, 20.91], [-5.12, 0.01, 21.74], [-2.56, 1.49, 22.4], [-6.97, 3.14, 23.24], [-4.42, 1.29, 23.22], [-1.48, -0.01, 23.21], [-5.13, 2.97, 24.04], [-5.17, -0.1, 24.79], [-3.53, 3.1, 25.32], [-5.98, 4.29, 25.48], [-5.88, 1.44, 25.74], [-2.58, 1.58, 25.99], [-0.0, 2.96, 6.56], [-3.52, 5.83, 6.94], [-6.03, 4.57, 6.94], [-5.87, -1.52, 6.94], [-0.0, 8.89, 7.77], [-5.14, 5.93, 8.3], [-1.82, 3.15, 9.26], [-6.96, -3.15, 9.26], [-4.07, 4.44, 9.26], [-0.0, 2.96, 10.13], [-7.7, 4.45, 10.75], [-6.1, -1.42, 11.57], [-0.85, 4.32, 11.57], [-0.75, 1.55, 11.57], [-5.14, -2.96, 12.53], [0.0, 2.96, 12.98], [-6.73, -3.02, 13.93], [-4.28, 4.57, 13.93], [-4.39, -1.55, 13.93], [0.0, 0.0, 14.74], [-5.14, -2.96, 15.41], [-0.74, 1.29, 16.24], [-5.88, -1.29, 16.24], [-6.22, 4.45, 16.24], [0.0, 2.96, 17.08], [0.0, 0.0, 17.74], [-1.6, 3.02, 18.55], [-6.85, -0.13, 18.55], [-6.95, -2.9, 18.55], [-5.14, -2.96, 19.51], [0.0, 2.96, 19.96], [-3.54, 5.87, 20.91], [-5.99, 4.57, 20.91], [-5.88, -1.55, 20.91], [-0.01, -0.0, 21.72], [-5.14, -2.95, 22.37], [-1.77, 3.2, 23.18], [-6.95, -3.15, 23.21], [-4.04, 4.48, 23.15], [-0.01, 2.96, 24.18], [-7.64, -4.4, 24.71], [-5.99, -1.45, 25.77], [-0.96, 4.36, 25.69], [-0.74, 1.57, 25.42], [-4.42, 4.25, 26.69], [-2.57, 7.41, 6.56], [-6.08, 1.39, 6.94], [-0.89, 4.57, 6.94], [-0.73, 7.37, 6.94], [-2.57, 4.44, 7.77], [-0.0, 5.93, 8.3], [-4.39, -1.3, 9.26], [-1.82, 5.75, 9.26], [-6.64, -0.0, 9.26], [-2.57, 7.41, 10.13], [-2.57, 4.45, 10.75], [-0.97, 7.47, 11.57], [-3.42, -0.13, 11.57], [-3.32, 6.0, 11.57], [0.0, 5.93, 12.53], [-2.57, 7.41, 12.98], [-1.6, 5.87, 13.93], [-6.85, 0.13, 13.93], [-6.95, 2.9, 13.93], [-2.57, 4.45, 14.74], [0.0, 5.93, 15.41], [-3.31, 5.73, 16.24], [-0.74, 7.61, 16.24], [-1.08, 4.45, 16.24], [-2.57, 7.41, 17.08], [-2.57, 4.45, 17.74], [-4.17, -1.42, 18.55], [-1.72, -0.13, 18.55], [-1.82, 6.0, 18.55], [0.0, 5.93, 19.51], [-2.57, 7.41, 19.96], [-6.1, 1.42, 20.91], [-0.85, 4.57, 20.91], [-0.75, 7.34, 20.91], [-2.58, 4.43, 21.67], [-7.69, 1.48, 22.37], [-4.42, -1.3, 23.26], [-1.81, 5.83, 23.24], [-6.64, -0.0, 23.32], [-2.58, -1.4, 24.19], [-2.53, 4.59, 24.6], [-1.0, 7.63, 25.68], [-3.42, -0.07, 25.45], [-3.4, 5.87, 25.61], [-0.1, 6.03, 26.41], [-5.48, -2.62, 38.24], [-4.2, -0.4, 37.52], [-6.77, -0.4, 36.8], [-5.48, -2.62, 35.8], [-4.2, -0.4, 34.9], [-6.77, -0.4, 34.01], [-5.48, -2.62, 33.06], [-4.19, -0.41, 32.13], [-6.77, -0.4, 31.24], [-5.48, -2.62, 30.31], [-4.17, -0.41, 29.39], [-6.77, -0.39, 28.67], [-5.6, -2.38, 27.66], [-1.62, 4.05, 38.24], [-0.34, 6.27, 37.52], [-2.91, 6.27, 36.8], [-1.63, 4.05, 35.8], [-0.35, 6.27, 34.9], [-2.92, 6.27, 34.01], [-1.63, 4.05, 33.06], [-0.35, 6.28, 32.13], [-2.92, 6.28, 31.19], [-1.63, 4.06, 30.35], [-0.34, 6.28, 29.38], [-2.93, 6.26, 28.53], [-1.55, 3.95, 27.83], [-5.48, 1.83, 38.24], [-4.2, 4.05, 37.52], [-6.77, 4.05, 36.8], [-5.48, 1.83, 35.8], [-4.2, 4.05, 34.9], [-6.77, 4.05, 34.01], [-5.48, 1.83, 33.06], [-4.2, 4.06, 32.14], [-6.77, 4.05, 31.19], [-5.49, 1.83, 30.38], [-4.2, 4.07, 29.43], [-6.75, 4.04, 28.57], [-5.39, 1.74, 27.85], [-1.62, -0.4, 38.24], [-0.34, 1.82, 37.52], [-2.91, 1.83, 36.8], [-1.63, -0.4, 35.8], [-0.35, 1.83, 34.9], [-2.92, 1.83, 34.01], [-1.63, -0.4, 33.06], [-0.35, 1.81, 32.12], [-2.91, 1.82, 31.27], [-1.62, -0.43, 30.31], [-0.35, 1.78, 29.38], [-2.91, 1.82, 28.71], [-1.62, -0.52, 27.75]], "relaxed_positions_A": [[-5.14, 2.96, 6.56], [-0.95, 1.39, 6.94], [-3.46, 0.12, 6.94], [-3.3, 2.93, 6.94], [-5.14, -0.0, 7.77], [-2.57, 1.48, 8.3], [-6.95, 3.15, 9.26], [-4.39, 1.3, 9.26], [-1.5, -0.0, 9.26], [-5.14, 2.96, 10.13], [-5.13, -0.0, 10.75], [-3.54, 3.02, 11.57], [-5.99, 4.32, 11.57], [-5.88, 1.55, 11.57], [-2.57, 1.48, 12.53], [-5.14, 2.96, 12.98], [-4.17, 1.42, 13.93], [-1.72, 0.13, 13.93], [-1.82, 2.9, 13.93], [-5.14, 0.0, 14.74], [-2.57, 1.48, 15.41], [-5.88, 1.29, 16.24], [-3.31, 3.16, 16.24], [-3.65, 0.0, 16.24], [-5.14, 2.96, 17.08], [-5.14, 0.0, 17.74], [-6.73, 3.02, 18.55], [-4.28, 4.32, 18.55], [-4.39, 1.55, 18.55], [-2.57, 1.48, 19.51], [-5.14, 2.96, 19.96], [-0.97, 1.42, 20.91], [-3.42, 0.13, 20.91], [-3.32, 2.9, 20.91], [-5.12, 0.01, 21.75], [-2.55, 1.49, 22.41], [-6.97, 3.14, 23.24], [-4.41, 1.28, 23.23], [-1.48, -0.02, 23.21], [-5.12, 2.97, 24.04], [-5.18, -0.12, 24.81], [-3.55, 3.12, 25.33], [-5.99, 4.28, 25.5], [-5.87, 1.42, 25.78], [-2.62, 1.59, 25.96], [-0.0, 2.96, 6.56], [-3.52, 5.83, 6.94], [-6.03, 4.57, 6.94], [-5.87, -1.52, 6.94], [-0.0, 8.89, 7.77], [-5.14, 5.93, 8.3], [-1.82, 3.15, 9.26], [-6.96, -3.15, 9.26], [-4.07, 4.44, 9.26], [-0.0, 2.96, 10.13], [-7.7, 4.45, 10.75], [-6.1, -1.42, 11.57], [-0.85, 4.32, 11.57], [-0.75, 1.55, 11.57], [-5.14, -2.96, 12.53], [0.0, 2.96, 12.98], [-6.73, -3.02, 13.93], [-4.28, 4.57, 13.93], [-4.39, -1.55, 13.93], [0.0, 0.0, 14.74], [-5.14, -2.96, 15.41], [-0.74, 1.29, 16.24], [-5.88, -1.29, 16.24], [-6.22, 4.45, 16.24], [0.0, 2.96, 17.08], [0.0, 0.0, 17.74], [-1.6, 3.02, 18.55], [-6.85, -0.13, 18.55], [-6.95, -2.9, 18.55], [-5.14, -2.96, 19.51], [0.0, 2.96, 19.96], [-3.54, 5.87, 20.91], [-5.99, 4.57, 20.91], [-5.88, -1.55, 20.91], [-0.01, 0.0, 21.72], [-5.14, -2.95, 22.37], [-1.77, 3.2, 23.19], [-6.95, -3.15, 23.22], [-4.04, 4.47, 23.14], [-0.01, 2.94, 24.21], [-7.64, -4.42, 24.71], [-6.03, -1.47, 25.77], [-0.97, 4.35, 25.73], [-0.77, 1.54, 25.42], [-4.43, 4.29, 26.68], [-2.57, 7.41, 6.56], [-6.08, 1.39, 6.94], [-0.89, 4.57, 6.94], [-0.73, 7.37, 6.94], [-2.57, 4.44, 7.77], [-0.0, 5.93, 8.3], [-4.39, -1.3, 9.26], [-1.82, 5.75, 9.26], [-6.64, -0.0, 9.26], [-2.57, 7.41, 10.13], [-2.57, 4.45, 10.75], [-0.97, 7.47, 11.57], [-3.42, -0.13, 11.57], [-3.32, 6.0, 11.57], [0.0, 5.93, 12.53], [-2.57, 7.41, 12.98], [-1.6, 5.87, 13.93], [-6.85, 0.13, 13.93], [-6.95, 2.9, 13.93], [-2.57, 4.45, 14.74], [0.0, 5.93, 15.41], [-3.31, 5.73, 16.24], [-0.74, 7.61, 16.24], [-1.08, 4.45, 16.24], [-2.57, 7.41, 17.08], [-2.57, 4.45, 17.74], [-4.17, -1.42, 18.55], [-1.72, -0.13, 18.55], [-1.82, 6.0, 18.55], [0.0, 5.93, 19.51], [-2.57, 7.41, 19.96], [-6.1, 1.42, 20.91], [-0.85, 4.57, 20.91], [-0.75, 7.34, 20.91], [-2.58, 4.43, 21.68], [-7.69, 1.48, 22.37], [-4.42, -1.3, 23.26], [-1.81, 5.83, 23.23], [-6.64, -0.0, 23.33], [-2.59, -1.41, 24.2], [-2.53, 4.59, 24.61], [-1.0, 7.61, 25.68], [-3.43, -0.08, 25.47], [-3.41, 5.88, 25.58], [-0.11, 6.03, 26.45], [-5.46, -2.6, 38.28], [-4.18, -0.38, 37.56], [-6.75, -0.38, 36.84], [-5.47, -2.6, 35.84], [-4.18, -0.38, 34.94], [-6.75, -0.38, 34.05], [-5.47, -2.6, 33.1], [-4.19, -0.39, 32.19], [-6.76, -0.4, 31.31], [-5.48, -2.61, 30.4], [-4.18, -0.42, 29.47], [-6.77, -0.39, 28.73], [-5.66, -2.37, 27.7], [-1.61, 4.07, 38.28], [-0.33, 6.29, 37.56], [-2.9, 6.29, 36.84], [-1.62, 4.07, 35.84], [-0.33, 6.29, 34.94], [-2.9, 6.29, 34.05], [-1.62, 4.07, 33.1], [-0.34, 6.28, 32.19], [-2.91, 6.29, 31.27], [-1.64, 4.07, 30.41], [-0.35, 6.27, 29.46], [-2.92, 6.28, 28.58], [-1.54, 3.91, 27.84], [-5.46, 1.85, 38.28], [-4.18, 4.07, 37.56], [-6.75, 4.07, 36.84], [-5.47, 1.85, 35.84], [-4.18, 4.07, 34.94], [-6.75, 4.07, 34.05], [-5.47, 1.85, 33.1], [-4.19, 4.07, 32.2], [-6.76, 4.06, 31.26], [-5.47, 1.85, 30.43], [-4.21, 4.08, 29.46], [-6.76, 4.05, 28.62], [-5.38, 1.72, 27.86], [-1.61, -0.37, 38.28], [-0.33, 1.85, 37.56], [-2.9, 1.85, 36.84], [-1.62, -0.38, 35.84], [-0.33, 1.85, 34.94], [-2.9, 1.85, 34.05], [-1.62, -0.38, 33.1], [-0.35, 1.83, 32.19], [-2.9, 1.83, 31.33], [-1.63, -0.41, 30.38], [-0.37, 1.77, 29.46], [-2.91, 1.82, 28.71], [-1.65, -0.53, 27.74]], "largest_force_eV_per_A": 0.007}, "notes_on_the_results": {"warnings": ["The joined cell has rearranged, moving an atom of Mg in Mg₄Ta₂O₉ by 1.8 Å, and another search could end elsewhere."]}, "run_times": ["structure search with the learned potential PET-MAD and D3 (187 atoms): 305 s on 16 vCPUs (Intel Xeon).", "r²SCAN+rVV10 potentials and edges of a bulk crystal in our DFT code (30 atoms): 8 s on 16 vCPUs (AMD EPYC).", "HSE06 band edges of a bulk crystal in our DFT code (30 atoms): 26 s on 60 vCPUs (AMD EPYC).", "r²SCAN+rVV10 relaxation of a slab in our DFT code, 3 runs (52 to 187 atoms): 57 to 487 s each on 16 vCPUs (Intel Xeon).", "r²SCAN+rVV10 single point of a slab in our DFT code, 3 runs (52 to 187 atoms): 30 to 390 s each on 16 vCPUs (Intel Xeon)."]}